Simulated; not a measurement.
{"formula": "SrMg3SnN4", "space_group": "I4_1/a", "property": "Bader charges", "method": {"name": "r²SCAN, with Bader's analysis of the density", "program": "our DFT code", "known_error": "In our tests on over 100 crystals, our DFT code's and VASP's mean charges of an element differed by 0.01 e in the median, and by about 0.3 e at most, in perchlorates, where our DFT code's match a calculation with all the electrons."}, "notes": ["Sites are numbered by element in the order of the structure's list, and are given only where an element's atoms differ by 0.05 e or more.", "A Bader charge is not an oxidation state: in a salt it's usually smaller, and in an alloy it also counts how the atoms share the space.", "Our own script averages the atoms' charges, and gives any maximum of the density on a bond between two like atoms of a non-metal or metalloid to those atoms.", "The values leave out spin–orbit coupling.", "The remaining notes are on the crystal's structure and ground state.", "The gap in r²SCAN is typically 20 to 30% too narrow, by our tests."], "values": {"mean_charges_e": {"Sr": 1.52, "Mg": 1.68, "Sn": 1.81, "N": -2.09}, "charges_of_unlike_sites_e": {"N1": -2.08, "N2": -2.07, "N3": -2.17, "N4": -2.05}, "mean_basin_volumes_Å3": {"Sr": 17.4, "Mg": 5.3, "Sn": 14.7, "N": 19.6}}, "structure": {"origin_choice": 2, "cell": {"a": 12.107, "c": 13.835}, "sites": [["Sr", "16f", 0.245, 0.0002, 0.3125], ["Mg", "16f", 0.0209, 0.4069, 0.8137], ["Mg", "16f", 0.0238, 0.4076, 0.5609], ["Mg", "16f", 0.0241, 0.4117, 0.0642], ["Sn", "16f", 0.024, 0.4119, 0.3113], ["N", "16f", 0.0723, 0.0829, 0.4352], ["N", "16f", 0.0749, 0.0795, 0.1883], ["N", "16f", 0.0761, 0.0789, 0.6867], ["N", "16f", 0.0746, 0.0813, 0.9399]], "relaxed_in": "r²SCAN", "starting_structure": "a guess, made by putting other elements into another crystal's structure, and relaxing or resizing it with learned potentials"}, "ground_state": {"method": "r²SCAN", "program": "our DFT code", "energy_above_hull_meV_per_atom": 0, "magnetic_order": "none"}, "run_times": {"this_property": ["Our DFT code, r²SCAN single point with Bader charges (72 atoms, 45 k-points): 54 s on 16 vCPUs (Intel Xeon)."]}}